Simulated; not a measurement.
{"series": "The wires of PdSi (MnP type) along [001]", "what_changes": "the diameter, and with it the cross-section's shape and any surplus element", "about": "These values are gathered from the members' own records, and the series may have further members that aren't given here. A pair of members is compared in the methods that have both. The methods disagree on it if two put it in opposite orders, each by more than any stated margin, and it's otherwise too close to tell if one is within that margin. Signs are counted likewise. A percentage is null where the mean size is within the margin. Agreement between methods doesn't show that they're right.", "quantities": [{"quantity": "the ballistic conductance per area along [001], in 1/(fΩ m²)", "methods_and_checks": ["Plane-wave DFT in VASP, for perfect, free-standing cuts through the crystal, relaxed in r²SCAN in their shortest repeat, and scaled to each other method's lattice. PBEsol+SOC has spin–orbit coupling. Sizes are nominal. The ballistic conductance counts the open channels at 300 K, and isn't a resistivity. It hasn't been checked against measurements."], "members": [{"member": "0.43 nm, of Pd3Si3", "note": "An atom moved by 1.5 Å from the ideal cut, so this has partly rebuilt itself, and may no longer have the named faces or the crystal's packing. In r²SCAN, PBEsol, RPBE and PBEsol+SOC it has a gap, so only thermal carriers conduct, and their number is very unsure, as these functionals usually underestimate gaps. The work function is then counted from within that gap.", "r²SCAN": 0.0, "PBEsol": 0.0, "RPBE": 0.0, "PBEsol+SOC": 0.0}, {"member": "0.61 nm, of Pd6Si6", "r²SCAN": 0.401, "PBEsol": 0.442, "RPBE": 0.424, "PBEsol+SOC": 0.287}, {"member": "0.86 nm, of Pd12Si12", "note": "An atom moved by 1.7 Å from the ideal cut, so this has partly rebuilt itself, and may no longer have the named faces or the crystal's packing.", "r²SCAN": 0.283, "PBEsol": 0.286, "RPBE": 0.291, "PBEsol+SOC": 0.289}, {"member": "0.93 nm, of Pd14Si14", "note": "An atom moved by 1.3 Å from the ideal cut, so this has partly rebuilt itself, and may no longer have the named faces or the crystal's packing.", "r²SCAN": 0.229, "PBEsol": 0.231, "RPBE": 0.224, "PBEsol+SOC": 0.231}], "agreement": {"margin": 0.01, "all methods": {"on_each_member's_sign": {"agree": 3, "disagree": 0, "too_close_to_tell": 1}, "on_each_pair's_order": {"agree": 5, "disagree": 0, "too_close_to_tell": 1}}, "PBEsol against r²SCAN": {"on_each_member's_sign": {"agree": 3, "disagree": 0, "too_close_to_tell": 1}, "on_each_pair's_order": {"agree": 6, "disagree": 0}, "mean_difference": 0.0115, "mean_absolute_difference_as_percent_of_the_mean_size": 5.0, "mean_absolute_difference_in_changes_between_members_as_percent_of_their_mean_size": 9.9}, "RPBE against r²SCAN": {"on_each_member's_sign": {"agree": 3, "disagree": 0, "too_close_to_tell": 1}, "on_each_pair's_order": {"agree": 6, "disagree": 0}, "mean_difference": 0.0065, "mean_absolute_difference_as_percent_of_the_mean_size": 3.9, "mean_absolute_difference_in_changes_between_members_as_percent_of_their_mean_size": 7.3}, "PBEsol+SOC against r²SCAN": {"on_each_member's_sign": {"agree": 3, "disagree": 0, "too_close_to_tell": 1}, "on_each_pair's_order": {"agree": 5, "disagree": 0, "too_close_to_tell": 1}, "mean_difference": -0.0265, "mean_absolute_difference_as_percent_of_the_mean_size": 13.4, "mean_absolute_difference_in_changes_between_members_as_percent_of_their_mean_size": 28.8}}}, {"quantity": "the excess energy over the bulk and any surplus element, for the nominal surface, in J/m²", "methods_and_checks": ["Plane-wave DFT in VASP, for perfect, free-standing cuts through the crystal, relaxed in r²SCAN in their shortest repeat, and scaled to each other method's lattice. PBEsol+SOC has spin–orbit coupling. Sizes are nominal. The ballistic conductance counts the open channels at 300 K, and isn't a resistivity. It hasn't been checked against measurements."], "members": [{"member": "0.43 nm, of Pd3Si3", "note": "An atom moved by 1.5 Å from the ideal cut, so this has partly rebuilt itself, and may no longer have the named faces or the crystal's packing. In r²SCAN, PBEsol, RPBE and PBEsol+SOC it has a gap, so only thermal carriers conduct, and their number is very unsure, as these functionals usually underestimate gaps. The work function is then counted from within that gap.", "r²SCAN": 1.6, "PBEsol": 1.79, "RPBE": 1.2}, {"member": "0.61 nm, of Pd6Si6", "r²SCAN": 1.64, "PBEsol": 1.8, "RPBE": 1.25}, {"member": "0.86 nm, of Pd12Si12", "note": "An atom moved by 1.7 Å from the ideal cut, so this has partly rebuilt itself, and may no longer have the named faces or the crystal's packing.", "r²SCAN": 1.51, "PBEsol": 1.66, "RPBE": 1.15}, {"member": "0.93 nm, of Pd14Si14", "note": "An atom moved by 1.3 Å from the ideal cut, so this has partly rebuilt itself, and may no longer have the named faces or the crystal's packing.", "r²SCAN": 1.57, "PBEsol": 1.74, "RPBE": 1.21}], "agreement": {"margin": 0.03, "all methods": {"on_each_member's_sign": {"agree": 4, "disagree": 0}, "on_each_pair's_order": {"agree": 4, "disagree": 0, "too_close_to_tell": 2}}, "PBEsol against r²SCAN": {"on_each_member's_sign": {"agree": 4, "disagree": 0}, "on_each_pair's_order": {"agree": 4, "disagree": 0, "too_close_to_tell": 2}, "mean_difference": 0.167, "mean_absolute_difference_as_percent_of_the_mean_size": 10.6, "mean_absolute_difference_in_changes_between_members_as_percent_of_their_mean_size": 31.0}, "RPBE against r²SCAN": {"on_each_member's_sign": {"agree": 4, "disagree": 0}, "on_each_pair's_order": {"agree": 5, "disagree": 0, "too_close_to_tell": 1}, "mean_difference": -0.378, "mean_absolute_difference_as_percent_of_the_mean_size": 23.9, "mean_absolute_difference_in_changes_between_members_as_percent_of_their_mean_size": 35.7}}}]}